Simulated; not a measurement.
{"subject": "a clean grain boundary", "material": "RhAl (CsCl type)", "boundary": "Σ17 (530)[001] symmetric tilt boundary", "method": "Plane-wave PAW DFT in our DFT code, at 0 K, without vibrations or spin–orbit coupling. The cell is a periodic bicrystal of 112 atoms, with two equivalent boundaries about 15 Å apart. r²SCAN relaxed its atoms (to 0.01 eV/Å, from a shaken start in place of the program's test for saddles) and its third vector, with the other two held at r²SCAN's bulk lattice. The boundary's energy is the bicrystal's excess over the perfect crystal, on the same k-points in the plane. The work of separation is the energy to part one boundary into two faces in the same repeat, so it has no plastic work and no larger reconstruction. The faces are as the cut leaves them, and may keep part of the boundary. r²SCAN relaxed the faces on a coarser mesh, and their energy is on the bicrystal's. The values in PBEsol and RPBE are single points on r²SCAN's structures, scaled evenly to each method's own bulk volume. The bicrystal's mesh has 64 k-points, a Gaussian smearing of 0.15 eV is extrapolated to none, and the smooth cutoff's middle is 450 eV in r²SCAN, 450 eV in PBEsol and 450 eV in RPBE. The search for lower electronic states was on for these energies.", "search": "Potentials only proposed the structures. 392 trials, many with annealing, varied the grains' slide and the boundary's number of atoms, in repeats of up to 2 coincidence cells, at the crystal's own composition. Most ran on the learned potential NEP89, and the learned potential PET-MAD ranked the best. The first two searches, which were independent, ended on the same energy. r²SCAN relaxed 4 candidates, and this is the lowest that ended soundly, or the simplest within 0.003 J/m² plus 0.7% of it. The cut is the weakest that the potential found among 81 flat and wavy ones, with the two weakest compared in r²SCAN.", "lab_check": "Our energies of conducting compounds' boundaries have no lab check, as we found no usable measurement.", "our_tests": "These are of samples from all our crystals. Of 62 boundaries searched again, about three times as long and from other seeds, 4 fell by 3 to 5% in energy and no other by over 1%. In 30, grains 1.7 times as thick changed the energy by 1.3% on average (at most 6.5%), and the excess volume by 0.03 Å (10% of its mean). Relaxing 13 again, with no symmetry and the program's own tolerances and test for saddles, left 12 within 0.5%, while one grain of the other transformed. On six, VASP's r²SCAN was within 3% of our DFT code's in the work of separation, and in the energy within 4%, or 0.003 J/m² for a twin of 0.02.", "doubts": ["Its work of separation is an upper bound, as a larger repeat or a further search may find a weaker cut."], "geometry": {"relation": "The upper grain is the lower one turned by 180° about the boundary's normal.", "disorientation_deg": 28.1, "lower_grain's_directions": {"x": "[001]", "y": "[3-50]"}, "r²SCAN_lattice_constants_A": [2.979, 2.979, 2.979], "in_series": ["symmetric tilt about [001], at 61.9° (the tilt angle, which is 0° on (100))"]}, "boundary_energy_J_m2": {"r²SCAN": 1.626, "PBEsol": 1.577, "RPBE": 1.38}, "work_of_separation_J_m2": {"r²SCAN": 2.92, "PBEsol": 3.14, "RPBE": 2.38}, "agreement": "The methods agree on the sign of the boundary's energy, and span 15% of r²SCAN's value. The methods agree on the sign of the work of separation, and span 26% of r²SCAN's value.", "r²SCAN_form": {"about": "A bond joins unlike atoms within 3.22 Å, so any between like atoms go uncounted. An atom is disturbed if its nearest shells, of twelve or more atoms, lie, as a root mean square, over a tenth of the shortest bond from their places in either grain. A hole's radius is the distance from its middle to the nearest nucleus. Counts are for one boundary.", "excess_volume_A3_per_A2": 0.46, "repeat_in_coincidence_cells": 1, "repeat's_area_A2": 51.7, "the_boundary's_plane_is": "no mirror or glide plane", "disturbed_atoms_per_nm2": 36.7, "net_bonds_missing_per_nm2": 15.5, "bonds_cut_in_separation_per_nm2": 23.2, "shortest_distances_A": {"bicrystal": {"Al–Al": 2.67, "Al–Rh": 2.44, "Rh–Rh": 2.67}, "bulk": {"Al–Al": 2.98, "Al–Rh": 2.58, "Rh–Rh": 2.98}}, "roomiest_hole's_radius_A": {"bicrystal": 2.18, "bulk": 1.67}}, "r²SCAN_sites": {"about": "The 12 most disturbed of the boundary's unlike sites, and then the bulk's.", "columns": ["element", "height_over_the_boundary_A", "in_each_repeat", "bonds", "shortest_bond_A", "mean_bond_A", "voronoi_volume_A3", "bader_charge_e"], "rows": [["Rh", 0.1, 1, 6, 2.44, 2.49, 13.4, -2.02], ["Al", -1.12, 1, 6, 2.57, 2.7, 15.9, 1.56], ["Al", 0.21, 1, 8, 2.7, 2.79, 16.7, 1.7], ["Al", 0.12, 1, 6, 2.46, 2.5, 13.4, 2.01], ["Rh", -1.2, 1, 6, 2.48, 2.57, 14.4, -1.7], ["Rh", 1.47, 1, 6, 2.46, 2.57, 14.3, -1.67], ["Al", 0.08, 1, 8, 2.58, 2.7, 15.4, 1.84], ["Rh", 0.65, 1, 8, 2.57, 2.68, 15.7, -1.97], ["Al", 1.54, 1, 6, 2.51, 2.56, 14.1, 1.86], ["Rh", 0.1, 1, 8, 2.56, 2.66, 14.7, -1.96], ["Al", -2.61, 1, 6, 2.49, 2.57, 15.2, 1.99], ["Rh", 2.05, 1, 8, 2.47, 2.55, 13.0, -2.52], ["Rh", "bulk", null, 8, 2.58, 2.58, 13.2, -2.15], ["Al", "bulk", null, 8, 2.58, 2.58, 13.2, 2.15]]}, "r²SCAN_other_forms": [{"repeat_in_coincidence_cells": 1, "boundary_energy_J_m2": 1.684, "excess_volume_A3_per_A2": 0.4}, {"repeat_in_coincidence_cells": 2, "boundary_energy_J_m2": 1.765, "excess_volume_A3_per_A2": 0.48}], "r²SCAN_structure": {"about": "The relaxed bicrystal, in Cartesian Å. One boundary lies at z = 14.76, and the other at about 0.", "cell": [[2.979, 0.0, 0.0], [0.0, 17.368, 0.0], [0.0, 0.0, 29.517]], "atoms": ["Al 1.49 6.13 0.08", "Rh 0.00 14.73 0.10", "Rh 0.00 4.03 0.10", "Al 1.49 12.64 0.12", "Al 1.49 17.01 0.21", "Rh 0.00 8.32 0.65", "Rh 0.00 1.52 1.47", "Al 1.49 10.22 1.54", "Al 1.49 3.54 1.98", "Rh 0.00 12.29 2.05", "Al 1.49 14.42 2.29", "Rh 0.00 5.71 2.36", "Al 1.49 7.72 2.75", "Rh 0.00 16.37 2.77", "Al 1.49 1.04 3.37", "Rh 0.00 9.75 3.51", "Rh 0.00 3.12 3.99", "Al 1.49 11.82 4.04", "Al 1.49 5.19 4.38", "Rh 0.00 13.89 4.46", "Al 1.49 15.92 4.84", "Rh 0.00 7.23 4.92", "Rh 0.00 0.57 5.44", "Al 1.49 9.25 5.50", "Al 1.49 2.62 5.99", "Rh 0.00 11.32 6.03", "Rh 0.00 4.68 6.47", "Al 1.49 13.39 6.49", "Al 1.49 6.72 6.94", "Rh 0.00 15.44 6.97", "Al 1.49 0.10 7.50", "Rh 0.00 8.76 7.51", "Rh 0.00 2.12 8.03", "Al 1.49 10.82 8.05", "Al 1.49 4.16 8.52", "Rh 0.00 12.87 8.53", "Rh 0.00 6.22 8.98", "Al 1.49 14.94 9.01", "Al 1.49 8.26 9.54", "Rh 0.00 16.99 9.56", "Rh 0.00 10.31 10.04", "Al 1.49 1.63 10.17", "Rh 0.00 3.67 10.56", "Al 1.49 12.37 10.60", "Rh 0.00 14.44 11.00", "Al 1.49 5.74 11.01", "Rh 0.00 7.81 11.57", "Al 1.49 16.50 11.65", "Al 1.49 9.83 12.15", "Rh 0.00 1.15 12.21", "Rh 0.00 11.79 12.58", "Al 1.49 3.13 12.68", "Rh 0.00 5.29 13.01", "Al 1.49 13.98 13.01", "Rh 0.00 15.97 13.56", "Al 1.49 7.48 13.64", "Al 1.49 11.24 14.83", "Rh 0.00 2.64 14.86", "Rh 0.00 13.34 14.86", "Al 1.49 4.73 14.88", "Al 1.49 0.36 14.97", "Rh 0.00 9.05 15.41", "Rh 0.00 15.84 16.23", "Al 1.49 7.15 16.30", "Al 1.49 13.83 16.74", "Rh 0.00 5.08 16.81", "Al 1.49 2.95 17.05", "Rh 0.00 11.66 17.12", "Al 1.49 9.65 17.51", "Rh 0.00 1.00 17.53", "Al 1.49 16.33 18.13", "Rh 0.00 7.61 18.27", "Rh 0.00 14.25 18.75", "Al 1.49 5.55 18.80", "Al 1.49 12.17 19.14", "Rh 0.00 3.48 19.22", "Al 1.49 1.44 19.60", "Rh 0.00 10.14 19.67", "Rh 0.00 16.80 20.20", "Al 1.49 8.11 20.25", "Al 1.49 14.75 20.75", "Rh 0.00 6.04 20.79", "Rh 0.00 12.69 21.22", "Al 1.49 3.97 21.25", "Al 1.49 10.65 21.70", "Rh 0.00 1.93 21.73", "Al 1.49 17.27 22.26", "Rh 0.00 8.61 22.26", "Rh 0.00 15.24 22.79", "Al 1.49 6.55 22.81", "Al 1.49 13.21 23.28", "Rh 0.00 4.49 23.29", "Rh 0.00 11.15 23.74", "Al 1.49 2.42 23.76", "Al 1.49 9.10 24.30", "Rh 0.00 0.38 24.32", "Rh 0.00 7.06 24.80", "Al 1.49 15.74 24.93", "Rh 0.00 13.70 25.31", "Al 1.49 5.00 25.35", "Rh 0.00 2.93 25.76", "Al 1.49 11.63 25.77", "Rh 0.00 9.56 26.33", "Al 1.49 0.87 26.41", "Al 1.49 7.54 26.91", "Rh 0.00 16.21 26.96", "Rh 0.00 5.58 27.34", "Al 1.49 14.24 27.44", "Rh 0.00 12.07 27.76", "Al 1.49 3.39 27.77", "Rh 0.00 1.40 28.32", "Al 1.49 9.89 28.40"]}, "run_times": ["search for the boundary's low forms, on the learned potential NEP89 (in LAMMPS) and the learned potential PET-MAD, 2 runs: 430 to 518 s each on 16 vCPUs (AMD EPYC).", "r²SCAN relaxation of the bulk, in our DFT code (2 atoms): 17 s on 16 vCPUs (AMD EPYC).", "r²SCAN relaxation of one form of the boundary, with single points of it and of the perfect crystal, in our DFT code, 3 runs (112 atoms): 266 to 427 s each on 16 vCPUs (AMD EPYC).", "r²SCAN relaxation of one form of the boundary, with single points of it and of the perfect crystal, in our DFT code (220 atoms): 558 s on 32 vCPUs (AMD EPYC).", "r²SCAN single points of the bicrystal and the perfect crystal, in our DFT code, 3 runs (112 to 220 atoms): 753 to 1,252 s each on 32 vCPUs (AMD EPYC).", "search for the weakest cut, on the learned potential PET-MAD (112 atoms): 102 s on 16 vCPUs (AMD EPYC).", "r²SCAN relaxation and single point of the cleaved cell, in our DFT code, 2 runs (112 atoms): 712 to 729 s each on 32 vCPUs (AMD EPYC).", "PBEsol relaxation of the bulk, in our DFT code (2 atoms): 13 s on 16 vCPUs (AMD EPYC).", "PBEsol single points of the bicrystal and the perfect crystal, in our DFT code (112 atoms): 963 s on 16 vCPUs (Intel Xeon).", "PBEsol single point of the cleaved cell, in our DFT code (112 atoms): 468 s on 32 vCPUs (Intel Xeon).", "RPBE relaxation of the bulk, in our DFT code (2 atoms): 14 s on 16 vCPUs (AMD EPYC).", "RPBE single points of the bicrystal and the perfect crystal, in our DFT code (112 atoms): 1,000 s on 16 vCPUs (AMD EPYC).", "RPBE single point of the cleaved cell, in our DFT code (112 atoms): 282 s on 32 vCPUs (AMD EPYC)."]}